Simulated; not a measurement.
{"series": "Thermal ALD from Ru(acac)2(CO)2 and Al(C2H5)3", "what_changes": "the film or its face", "about": "These values are gathered from the members' own records, and the series may have further members that aren't given here. A pair of members is compared in the methods that have both. The methods disagree on it if two put it in opposite orders, each by more than any stated margin, and it's otherwise too close to tell if one is within that margin. Signs are counted likewise. A percentage is null where the mean size is within the margin. Agreement between methods doesn't show that they're right.", "quantities": [{"quantity": "the lowest temperature at which one dose of the precursor by itself leaves a C atom a nm² in broken ligands, in K", "methods_and_checks": ["Our own mean-field simulations of thermal ALD on one face of the film, every 25 °C from 50 to 650 °C, with rate constants from plane-wave DFT: rev-vdW-DF2's structures and vibrations, and each functional's single points. Doses are 10 Pa of the precursor for 2 s and 100 Pa of each co-reactant for 10 s. optB88-vdW is close kin to rev-vdW-DF2, and RPBE has no dispersion, which can give a molecule a false barrier to landing. The model has only the film's own surface and buries free carbon only where a quantity says so, so it can miss the decomposition that ends a real window. It assumes that by-products never return, so that an uphill cycle can run, that a dose of Si or B limits itself, and that just one layer of a compound film can react in a cycle, and mixes freely. It also assumes that H and a co-reactant's own species don't crowd the precursor's, though in DFT's layers they do. Many windows rest on that, so a note gives rev-vdW-DF2's value with shared crowding where it differs. Each cycle has its own list of steps, whose choice can change a carbon-bearing precursor's growth hundreds of times, and decide whether there is any. A full layer can jam, since a step's products need their whole size in it, which can give a false lack of growth. Growth can be very sensitive to those sizes: making one residue 7% smaller cut one cycle's a hundredfold, and giving fragments that differ only in H their own sizes, in place of one, moved some onsets by over 200 K, in several functionals alike. Growth counts as the film's where it's near its composition, the precursor doesn't go on depositing with its residues, and no one foreign solid stays favoured, with over one atom a nm² of its foreign elements on the face, through all the doses (in unlimited growth, the precursor's) of the last cycle, or of most of the last ones where they swing. One usually is after some dose, so a real film may be impure. Growth doesn't count as self-limited where a longer dose of the precursor, or of a co-reactant with Al or Zn, was found to raise the deposit steeply, to several layers. All four functionals put every checked deposition from a halide, a carbonyl or RuO4 too far uphill, by about half of its enthalpy's mean size, so a lack of growth, or etching, may be false even where they agree. This model missed our pass mark against published processes (70% of each outcome right, and temperatures within 50 K, better than guessing their median and 75% in order). So did an earlier version, whose cases guided its changes. It ran at its own doses, on flat faces, and is fitted to no case, but wasn't built blind to any. Growth counted, self-limited or not, at any temperature that the paper tried, unless one foreign solid stayed favoured. The figures are rev-vdW-DF2's. Its new cases are too few for a pass. Of 6 processes that grew the metal, it grew it in 3, but all of those are just old cases with one more dose. In 6 that grew an oxide or a nitride, it grew no metal, but nothing else either. For 7 precursors, its temperatures of decomposition were a mean 219 K from the published ones (42% of the absolute temperature; +162 K with its sign), or 120 K (23%; +40 K) if their carbon can become graphite, against 85 K for guessing their median. Many of the published ones are only upper bounds, and one is disputed. On the old cases, which are no test of the changes, it grew the metal in 19 of the 24 that did (RPBE in 4, and rev-vdW-DF2 in 2 if every adsorbate crowds every other), and wrongly in 3 of the 11 that didn't. It was off by 78 K (16%; +58 K) in 18 lowest reported temperatures of growth, against 47 K for guessing, and by 267 K (50%; +255 K) in 8 of decomposition, or 126 K (24%; +37 K) with graphite, against 86 K. Temperatures outside 50 to 650 °C count as those ends, and without graphite 9 of the 15 precursors didn't decompose below 650 °C. Most of the processes that grew the metal burn the ligands of Ru, Rh or Ir, and none confirms the model's growth from a chloride, or of a silicide or an aluminide. The model also missed our pass mark on published processes for Co, Cu, Ni, Pt, W and four nitrides, with no silicide or aluminide among them. They were listed beforehand, but the model was then changed after runs on closely related cycles, and a few weren't calculated. In rev-vdW-DF2 it grew the metal in 13 of 15 that did (7 if every adsorbate crowds every other, and 4 in RPBE), though two of those were only a Cu precursor's own decomposition. The count stayed at 13 until more of nitrogen's steps were added, which made it 14, but that came after these results had been seen, so the gain is no test. It grew the metal in just 2 of 12 more that had been set aside as poorer tests. It grew a conducting nitride in 2 of 10 that did, and only from 450 °C. Of 28 that gave an oxide, another nitride or nothing, it wrongly grew the conductor in 11 (4 with that crowding), and nothing in 14. With O₂ or O₃ as the only co-reactant, all 12 processes of Co, Cu, Ni and W really gave oxides, but it gave the metal in 7. It was off by a mean 122 K (23% of the absolute temperature; +89 K with its sign) in 11 lowest reported temperatures of growth, most of all on the nitrides, against 79 K for guessing their median. In 11 temperatures of decomposition, many only bounds and none on Cu or Ni, it was off by 264 K (51%; +264 K), or 135 K (26%; +84 K) with graphite, against 66 K. Those figures count as 650 °C the 2 that didn't grow below that, and the 7 that didn't decompose (1 with graphite)."], "members": [{"member": "RuAl(100)", "note": "Perhaps lower in rev-vdW-DF2, r²SCAN+rVV10, optB88-vdW and RPBE. As the precursor lands, a ligand already lets go of much of its hold on the metal, so its binding includes that, and its first barriers aren't those of the whole molecule. Whether a search finds such a form is partly chance, and can make similar precursors' binding differ by over 2 eV. The precursor's carbon has no sink in the model's main runs, so any that stays shuts the face, and limits the growth by assumption. A lack of deposition by the precursor alone, or a window's upper end, is therefore no sign that it's stable. In the other limit, if its carbon can also become graphite with no barrier, which may be too easy, the precursor alone still stops up to 650 °C in rev-vdW-DF2. Other residues, or fragments that don't reach bare C, can still shut the face, so that is no sign of stability either.", "rev-vdW-DF2": 323.0, "r²SCAN+rVV10": 323.0, "optB88-vdW": 323.0, "RPBE": 323.0}, {"member": "RuAl(110)", "note": "None up to 923 K in RPBE. Perhaps lower in rev-vdW-DF2, r²SCAN+rVV10 and optB88-vdW. The precursor's carbon has no sink in the model's main runs, so any that stays shuts the face, and limits the growth by assumption. A lack of deposition by the precursor alone, or a window's upper end, is therefore no sign that it's stable. In the other limit, if its carbon can also become graphite with no barrier, which may be too easy, the precursor alone first goes on depositing at 450 °C in rev-vdW-DF2. Only bare C atoms and chains become graphite, so any other fragments can jam the face, and delay that by over 100 K.", "rev-vdW-DF2": 323.0, "r²SCAN+rVV10": 323.0, "optB88-vdW": 323.0}], "agreement": {"margin": 25.0, "all methods but RPBE": {"on_each_member's_sign": {"agree": 2, "disagree": 0}, "on_each_pair's_order": {"agree": 0, "disagree": 0, "too_close_to_tell": 1}}, "all methods": {"on_each_member's_sign": {"agree": 2, "disagree": 0}, "on_each_pair's_order": {"agree": 0, "disagree": 0, "too_close_to_tell": 1}}, "r²SCAN+rVV10 against rev-vdW-DF2": {"on_each_member's_sign": {"agree": 2, "disagree": 0}, "on_each_pair's_order": {"agree": 0, "disagree": 0, "too_close_to_tell": 1}, "mean_difference": 0.0, "mean_absolute_difference_as_percent_of_the_mean_size": 0.0, "mean_absolute_difference_in_changes_between_members_as_percent_of_their_mean_size": null}, "optB88-vdW against rev-vdW-DF2": {"on_each_member's_sign": {"agree": 2, "disagree": 0}, "on_each_pair's_order": {"agree": 0, "disagree": 0, "too_close_to_tell": 1}, "mean_difference": 0.0, "mean_absolute_difference_as_percent_of_the_mean_size": 0.0, "mean_absolute_difference_in_changes_between_members_as_percent_of_their_mean_size": null}}}, {"quantity": "the lowest temperature at which the precursor by itself goes on depositing if its carbon can also become graphite with no barrier, in K", "methods_and_checks": ["Our own mean-field simulations of thermal ALD on one face of the film, every 25 °C from 50 to 650 °C, with rate constants from plane-wave DFT: rev-vdW-DF2's structures and vibrations, and each functional's single points. Doses are 10 Pa of the precursor for 2 s and 100 Pa of each co-reactant for 10 s. optB88-vdW is close kin to rev-vdW-DF2, and RPBE has no dispersion, which can give a molecule a false barrier to landing. The model has only the film's own surface and buries free carbon only where a quantity says so, so it can miss the decomposition that ends a real window. It assumes that by-products never return, so that an uphill cycle can run, that a dose of Si or B limits itself, and that just one layer of a compound film can react in a cycle, and mixes freely. It also assumes that H and a co-reactant's own species don't crowd the precursor's, though in DFT's layers they do. Many windows rest on that, so a note gives rev-vdW-DF2's value with shared crowding where it differs. Each cycle has its own list of steps, whose choice can change a carbon-bearing precursor's growth hundreds of times, and decide whether there is any. A full layer can jam, since a step's products need their whole size in it, which can give a false lack of growth. Growth can be very sensitive to those sizes: making one residue 7% smaller cut one cycle's a hundredfold, and giving fragments that differ only in H their own sizes, in place of one, moved some onsets by over 200 K, in several functionals alike. Growth counts as the film's where it's near its composition, the precursor doesn't go on depositing with its residues, and no one foreign solid stays favoured, with over one atom a nm² of its foreign elements on the face, through all the doses (in unlimited growth, the precursor's) of the last cycle, or of most of the last ones where they swing. One usually is after some dose, so a real film may be impure. Growth doesn't count as self-limited where a longer dose of the precursor, or of a co-reactant with Al or Zn, was found to raise the deposit steeply, to several layers. All four functionals put every checked deposition from a halide, a carbonyl or RuO4 too far uphill, by about half of its enthalpy's mean size, so a lack of growth, or etching, may be false even where they agree. This model missed our pass mark against published processes (70% of each outcome right, and temperatures within 50 K, better than guessing their median and 75% in order). So did an earlier version, whose cases guided its changes. It ran at its own doses, on flat faces, and is fitted to no case, but wasn't built blind to any. Growth counted, self-limited or not, at any temperature that the paper tried, unless one foreign solid stayed favoured. The figures are rev-vdW-DF2's. Its new cases are too few for a pass. Of 6 processes that grew the metal, it grew it in 3, but all of those are just old cases with one more dose. In 6 that grew an oxide or a nitride, it grew no metal, but nothing else either. For 7 precursors, its temperatures of decomposition were a mean 219 K from the published ones (42% of the absolute temperature; +162 K with its sign), or 120 K (23%; +40 K) if their carbon can become graphite, against 85 K for guessing their median. Many of the published ones are only upper bounds, and one is disputed. On the old cases, which are no test of the changes, it grew the metal in 19 of the 24 that did (RPBE in 4, and rev-vdW-DF2 in 2 if every adsorbate crowds every other), and wrongly in 3 of the 11 that didn't. It was off by 78 K (16%; +58 K) in 18 lowest reported temperatures of growth, against 47 K for guessing, and by 267 K (50%; +255 K) in 8 of decomposition, or 126 K (24%; +37 K) with graphite, against 86 K. Temperatures outside 50 to 650 °C count as those ends, and without graphite 9 of the 15 precursors didn't decompose below 650 °C. Most of the processes that grew the metal burn the ligands of Ru, Rh or Ir, and none confirms the model's growth from a chloride, or of a silicide or an aluminide. The model also missed our pass mark on published processes for Co, Cu, Ni, Pt, W and four nitrides, with no silicide or aluminide among them. They were listed beforehand, but the model was then changed after runs on closely related cycles, and a few weren't calculated. In rev-vdW-DF2 it grew the metal in 13 of 15 that did (7 if every adsorbate crowds every other, and 4 in RPBE), though two of those were only a Cu precursor's own decomposition. The count stayed at 13 until more of nitrogen's steps were added, which made it 14, but that came after these results had been seen, so the gain is no test. It grew the metal in just 2 of 12 more that had been set aside as poorer tests. It grew a conducting nitride in 2 of 10 that did, and only from 450 °C. Of 28 that gave an oxide, another nitride or nothing, it wrongly grew the conductor in 11 (4 with that crowding), and nothing in 14. With O₂ or O₃ as the only co-reactant, all 12 processes of Co, Cu, Ni and W really gave oxides, but it gave the metal in 7. It was off by a mean 122 K (23% of the absolute temperature; +89 K with its sign) in 11 lowest reported temperatures of growth, most of all on the nitrides, against 79 K for guessing their median. In 11 temperatures of decomposition, many only bounds and none on Cu or Ni, it was off by 264 K (51%; +264 K), or 135 K (26%; +84 K) with graphite, against 66 K. Those figures count as 650 °C the 2 that didn't grow below that, and the 7 that didn't decompose (1 with graphite)."], "members": [{"member": "RuAl(100)", "note": "No temperature can be given in rev-vdW-DF2, r²SCAN+rVV10 and optB88-vdW. As the precursor lands, a ligand already lets go of much of its hold on the metal, so its binding includes that, and its first barriers aren't those of the whole molecule. Whether a search finds such a form is partly chance, and can make similar precursors' binding differ by over 2 eV. The precursor's carbon has no sink in the model's main runs, so any that stays shuts the face, and limits the growth by assumption. A lack of deposition by the precursor alone, or a window's upper end, is therefore no sign that it's stable. In the other limit, if its carbon can also become graphite with no barrier, which may be too easy, the precursor alone still stops up to 650 °C in rev-vdW-DF2. Other residues, or fragments that don't reach bare C, can still shut the face, so that is no sign of stability either.", "RPBE": 898.0}, {"member": "RuAl(110)", "note": "No temperature can be given in RPBE. With shared crowding, 698 K. The precursor's carbon has no sink in the model's main runs, so any that stays shuts the face, and limits the growth by assumption. A lack of deposition by the precursor alone, or a window's upper end, is therefore no sign that it's stable. In the other limit, if its carbon can also become graphite with no barrier, which may be too easy, the precursor alone first goes on depositing at 450 °C in rev-vdW-DF2. Only bare C atoms and chains become graphite, so any other fragments can jam the face, and delay that by over 100 K.", "rev-vdW-DF2": 723.0, "r²SCAN+rVV10": 773.0, "optB88-vdW": 773.0}]}, {"quantity": "the width of the film's window of self-limited growth up to 400 °C, in K (25 for each temperature in it)", "methods_and_checks": ["Our own mean-field simulations of thermal ALD on one face of the film, every 25 °C from 50 to 650 °C, with rate constants from plane-wave DFT: rev-vdW-DF2's structures and vibrations, and each functional's single points. Doses are 10 Pa of the precursor for 2 s and 100 Pa of each co-reactant for 10 s. optB88-vdW is close kin to rev-vdW-DF2, and RPBE has no dispersion, which can give a molecule a false barrier to landing. The model has only the film's own surface and buries free carbon only where a quantity says so, so it can miss the decomposition that ends a real window. It assumes that by-products never return, so that an uphill cycle can run, that a dose of Si or B limits itself, and that just one layer of a compound film can react in a cycle, and mixes freely. It also assumes that H and a co-reactant's own species don't crowd the precursor's, though in DFT's layers they do. Many windows rest on that, so a note gives rev-vdW-DF2's value with shared crowding where it differs. Each cycle has its own list of steps, whose choice can change a carbon-bearing precursor's growth hundreds of times, and decide whether there is any. A full layer can jam, since a step's products need their whole size in it, which can give a false lack of growth. Growth can be very sensitive to those sizes: making one residue 7% smaller cut one cycle's a hundredfold, and giving fragments that differ only in H their own sizes, in place of one, moved some onsets by over 200 K, in several functionals alike. Growth counts as the film's where it's near its composition, the precursor doesn't go on depositing with its residues, and no one foreign solid stays favoured, with over one atom a nm² of its foreign elements on the face, through all the doses (in unlimited growth, the precursor's) of the last cycle, or of most of the last ones where they swing. One usually is after some dose, so a real film may be impure. Growth doesn't count as self-limited where a longer dose of the precursor, or of a co-reactant with Al or Zn, was found to raise the deposit steeply, to several layers. All four functionals put every checked deposition from a halide, a carbonyl or RuO4 too far uphill, by about half of its enthalpy's mean size, so a lack of growth, or etching, may be false even where they agree. This model missed our pass mark against published processes (70% of each outcome right, and temperatures within 50 K, better than guessing their median and 75% in order). So did an earlier version, whose cases guided its changes. It ran at its own doses, on flat faces, and is fitted to no case, but wasn't built blind to any. Growth counted, self-limited or not, at any temperature that the paper tried, unless one foreign solid stayed favoured. The figures are rev-vdW-DF2's. Its new cases are too few for a pass. Of 6 processes that grew the metal, it grew it in 3, but all of those are just old cases with one more dose. In 6 that grew an oxide or a nitride, it grew no metal, but nothing else either. For 7 precursors, its temperatures of decomposition were a mean 219 K from the published ones (42% of the absolute temperature; +162 K with its sign), or 120 K (23%; +40 K) if their carbon can become graphite, against 85 K for guessing their median. Many of the published ones are only upper bounds, and one is disputed. On the old cases, which are no test of the changes, it grew the metal in 19 of the 24 that did (RPBE in 4, and rev-vdW-DF2 in 2 if every adsorbate crowds every other), and wrongly in 3 of the 11 that didn't. It was off by 78 K (16%; +58 K) in 18 lowest reported temperatures of growth, against 47 K for guessing, and by 267 K (50%; +255 K) in 8 of decomposition, or 126 K (24%; +37 K) with graphite, against 86 K. Temperatures outside 50 to 650 °C count as those ends, and without graphite 9 of the 15 precursors didn't decompose below 650 °C. Most of the processes that grew the metal burn the ligands of Ru, Rh or Ir, and none confirms the model's growth from a chloride, or of a silicide or an aluminide. The model also missed our pass mark on published processes for Co, Cu, Ni, Pt, W and four nitrides, with no silicide or aluminide among them. They were listed beforehand, but the model was then changed after runs on closely related cycles, and a few weren't calculated. In rev-vdW-DF2 it grew the metal in 13 of 15 that did (7 if every adsorbate crowds every other, and 4 in RPBE), though two of those were only a Cu precursor's own decomposition. The count stayed at 13 until more of nitrogen's steps were added, which made it 14, but that came after these results had been seen, so the gain is no test. It grew the metal in just 2 of 12 more that had been set aside as poorer tests. It grew a conducting nitride in 2 of 10 that did, and only from 450 °C. Of 28 that gave an oxide, another nitride or nothing, it wrongly grew the conductor in 11 (4 with that crowding), and nothing in 14. With O₂ or O₃ as the only co-reactant, all 12 processes of Co, Cu, Ni and W really gave oxides, but it gave the metal in 7. It was off by a mean 122 K (23% of the absolute temperature; +89 K with its sign) in 11 lowest reported temperatures of growth, most of all on the nitrides, against 79 K for guessing their median. In 11 temperatures of decomposition, many only bounds and none on Cu or Ni, it was off by 264 K (51%; +264 K), or 135 K (26%; +84 K) with graphite, against 66 K. Those figures count as 650 °C the 2 that didn't grow below that, and the 7 that didn't decompose (1 with graphite)."], "members": [{"member": "RuAl(100)", "note": "As the precursor lands, a ligand already lets go of much of its hold on the metal, so its binding includes that, and its first barriers aren't those of the whole molecule. Whether a search finds such a form is partly chance, and can make similar precursors' binding differ by over 2 eV. The precursor's carbon has no sink in the model's main runs, so any that stays shuts the face, and limits the growth by assumption. A lack of deposition by the precursor alone, or a window's upper end, is therefore no sign that it's stable. In the other limit, if its carbon can also become graphite with no barrier, which may be too easy, the precursor alone still stops up to 650 °C in rev-vdW-DF2. Other residues, or fragments that don't reach bare C, can still shut the face, so that is no sign of stability either.", "rev-vdW-DF2": 0.0, "r²SCAN+rVV10": 0.0, "optB88-vdW": 0.0, "RPBE": 0.0}, {"member": "RuAl(110)", "note": "The precursor's carbon has no sink in the model's main runs, so any that stays shuts the face, and limits the growth by assumption. A lack of deposition by the precursor alone, or a window's upper end, is therefore no sign that it's stable. In the other limit, if its carbon can also become graphite with no barrier, which may be too easy, the precursor alone first goes on depositing at 450 °C in rev-vdW-DF2. Only bare C atoms and chains become graphite, so any other fragments can jam the face, and delay that by over 100 K.", "rev-vdW-DF2": 0.0, "r²SCAN+rVV10": 0.0, "optB88-vdW": 0.0, "RPBE": 0.0}], "agreement": {"margin": 25.0, "all methods but RPBE": {"on_each_member's_sign": {"agree": 0, "disagree": 0, "too_close_to_tell": 2}, "on_each_pair's_order": {"agree": 0, "disagree": 0, "too_close_to_tell": 1}}, "all methods": {"on_each_member's_sign": {"agree": 0, "disagree": 0, "too_close_to_tell": 2}, "on_each_pair's_order": {"agree": 0, "disagree": 0, "too_close_to_tell": 1}}, "r²SCAN+rVV10 against rev-vdW-DF2": {"on_each_member's_sign": {"agree": 0, "disagree": 0, "too_close_to_tell": 2}, "on_each_pair's_order": {"agree": 0, "disagree": 0, "too_close_to_tell": 1}, "mean_difference": 0.0, "mean_absolute_difference_as_percent_of_the_mean_size": null, "mean_absolute_difference_in_changes_between_members_as_percent_of_their_mean_size": null}, "optB88-vdW against rev-vdW-DF2": {"on_each_member's_sign": {"agree": 0, "disagree": 0, "too_close_to_tell": 2}, "on_each_pair's_order": {"agree": 0, "disagree": 0, "too_close_to_tell": 1}, "mean_difference": 0.0, "mean_absolute_difference_as_percent_of_the_mean_size": null, "mean_absolute_difference_in_changes_between_members_as_percent_of_their_mean_size": null}, "RPBE against rev-vdW-DF2": {"on_each_member's_sign": {"agree": 0, "disagree": 0, "too_close_to_tell": 2}, "on_each_pair's_order": {"agree": 0, "disagree": 0, "too_close_to_tell": 1}, "mean_difference": 0.0, "mean_absolute_difference_as_percent_of_the_mean_size": null, "mean_absolute_difference_in_changes_between_members_as_percent_of_their_mean_size": null}}}]}